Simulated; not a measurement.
{"material": "C2/c Y₂GeO₅(20-1) on P-3m1 HfSe₂(0001)", "family": "junctions of semiconductors and insulators", "design": {"substrate": "HfSe2", "film": "Y2GeO5", "fit": 1}, "method": "One abrupt interface between two stoichiometric slabs in vacuum, at 0 K, with the film strained to the substrate. Indices are on the axes of each space group's standard setting. Each crystal was relaxed beforehand in r²SCAN+rVV10 in VASP. The learned potential PET-MAD ranked its faces and endings, and with D3 chose the arrangement, and but for magnetic metals and some other magnets set the film's thinning and inner displacements and each slab's far face, which DFT holds as they are. r²SCAN+rVV10 in our DFT code (PAW, 480 eV, dipole correction) relaxed up to 6 Å on each side of the interface, and the same atoms of each slab alone, for up to three pairs of endings. The values are those of the pair with the highest work of separation less the cost of its two cuts, which is the potential's less what the bare slabs gain in DFT. Band edges are those of the unstrained bulk crystals in HSE06, plus any spin–orbit shift from r²SCAN in VASP, lined up by the atoms' potentials in each slab's middle, and followed to the interface along any field there.", "check_against_measurements": {"summary": "The valence offsets were compared with published measurements on 103 pairs, whatever face was measured, and the conduction offsets on 40, many of them derived from measured gaps. They were 0.91 and 0.93 eV off (root mean square). Half of the valence offsets were within 0.38 eV, but 19 missed by over 1 eV, and the worst by 3.9 eV. Sorted afterwards, those with a face that is said to be made neutral by a partly filled plane, or with a warning of a field, did no better than predicting no change, and those with a gap of over 6 eV were about 1.2 eV off. The work and the dipole are unchecked. About a fifth of the library was added after this comparison: most of its magnets, ordered alloys and semimetals, every crystal of over 24 atoms, and those with Pr, Nd or a noble gas.", "properties": {"valence offset": {"bar": "missed, with a mean error in a change of 0.92 eV, against a bar of 0.35 and 1.76 for predicting no change", "least_change_taken_as_resolved": "0.95 eV"}, "conduction offset": {"bar": "missed, with a mean error in a change of 0.70 eV, against a bar of 0.35 and 1.42 for predicting no change", "least_change_taken_as_resolved": "0.95 eV"}}}, "known_limit": "Our DFT code often warns that a k-mesh, which is shifted off Γ, lacks the crystal's symmetry. For 107 bulk crystals with that warning, the HSE06 gaps were within 0.1 eV of VASP's. Its effect on the slabs is untested.", "warnings": ["Only those faces of Y₂GeO₅ that have small cells were tried, so it may have one of lower energy.", "Nothing tests how far the two crystals would react in time, or whether this interface could be grown. Other faces, endings or oxygen contents can give very different values."], "substrate": {"formula": "HfSe2", "space_group": "P-3m1", "lattice_lengths_A": [3.755, 3.755, 6.19], "face": "(0001)", "cells_in_the_ending": 1, "outer_planes_before_relaxing": "Se, Hf at 1.6 Å", "on_the_relaxed_bare_face": "each element's outermost atom lies at a depth of 0.0 Å for Se and 1.6 Å for Hf", "hse06_gap_eV": 1.0, "r2scan_rvv10_gap_without_spin_orbit_coupling_eV": 0.78, "spin_orbit_coupling_included": true, "bare_ionisation_energy_eV": 5.86, "bare_electron_affinity_eV": 4.86}, "film": {"formula": "Y2GeO5", "space_group": "C2/c", "lattice_lengths_A": [14.874, 6.804, 10.409], "face": "(20-1)", "cells_in_the_ending": 1, "outer_planes_before_relaxing": "O, YO at 1.2 Å, YGeO at 1.5 Å, O₂ at 1.8 Å", "on_the_relaxed_bare_face": "each element's outermost atom lies at a depth of 0.0 Å for O, 1.0 Å for Y and 1.1 Å for Ge", "note": "The lattice lengths are the unstrained crystal's, and the bare levels the strained film's.", "hse06_gap_eV": 5.86, "r2scan_rvv10_gap_without_spin_orbit_coupling_eV": 4.73, "spin_orbit_coupling_included": true, "bare_ionisation_energy_eV": 7.46, "bare_electron_affinity_eV": 1.59}, "fit": "1 cell of Y₂GeO₅(20-1) on 5 of HfSe₂(0001), with [010] along [1-100], in 61.0 Å² and 140 atoms; the film is strained by +3.8% and −4.4% in the plane and +0.5% along its normal", "values": {"valence_offset_eV": -2.67, "conduction_offset_eV": 2.19, "work_of_separation_J_per_m2": 0.55, "shortest_distance_across_A": 1.97, "interface_dipole_eV": -1.08, "alignment": "straddling (type I), with the lower conduction edge in HfSe₂ and the higher valence edge in HfSe₂"}, "standard_errors": {}, "definitions": {"valence_offset_eV": "The film's valence edge less the substrate's.", "conduction_offset_eV": "The film's conduction edge less the substrate's.", "work_of_separation_J_per_m2": "The energy to part the interface into two relaxed slabs, with the film still strained.", "shortest_distance_across_A": "The shortest distance between an atom of the substrate and one of the film.", "interface_dipole_eV": "How far joining raises the film's levels against the substrate's, from where a common vacuum level puts them."}, "search": ["the learned potential PET-MAD, with D3's dispersion, relaxed 32 placings, and has a work of separation of 0.56 J/m² for this one", "HfSe₂ ends, before relaxing and in one cell of its face, in Se, Hf at 1.6 Å", "Y₂GeO₅ ends, before relaxing and in one cell of its face, in O, YO at 1.2 Å, YGeO at 1.5 Å, O₂ at 1.8 Å"], "other_endings": [], "bonding": "shortest distance across 1.97 Å (O–Hf, the film's atom first); contacts within 1.17 times their covalent radii and 0.7 Å of both atoms' shortest: O–Hf 1.6 per nm² at 1.97 Å, Y–Se 6.6 per nm² at 3.00–3.57 Å", "structure": {"cell_A": [[0.0, 6.503, 0.0], [-9.387, -3.252, 0.0], [0.0, 0.0, 56.0]], "symbols": "Se Hf Se Se Hf Se Se Hf Se Se Hf Se Se Hf Se Se Hf Se Se Hf Se Se Hf Se Se Hf Se Se Hf Se Se Hf Se Se Hf Se Se Hf Se Se Hf Se Se Hf Se Se Hf Se Se Hf Se Se Hf Se Se Hf Se Se Hf Se O O Y O Y Ge O O O O Ge Y O Y O O O O Y O Y Ge O O O O Ge Y O Y O O O O Y O Y Ge O O O O Ge Y O Y O O O O Y O Y Ge O O O O Ge Y O Y O O O O Y O Y Ge O O O O Ge Y O Y O O", "substrate_atoms": 60, "positions_from_the_learned_potential_A": [[-5.63, 1.08, 7.36], [-7.51, -0.01, 8.92], [-7.51, 2.17, 10.47], [-5.63, 1.08, 13.57], [-7.51, 0.0, 15.13], [-7.51, 2.17, 16.68], [-5.63, 1.08, 19.76], [-7.51, 0.0, 21.32], [-7.51, 2.17, 22.88], [-5.45, 0.98, 26.17], [-7.52, -0.0, 27.34], [-7.51, 2.15, 28.89], [-1.88, 1.08, 7.36], [-3.76, -0.01, 8.92], [-3.76, 2.17, 10.47], [-1.88, 1.08, 13.57], [-3.75, 0.0, 15.13], [-3.75, 2.17, 16.68], [-1.88, 1.08, 19.76], [-3.75, 0.0, 21.32], [-3.75, 2.17, 22.88], [-2.1, 1.0, 26.21], [-3.76, -0.06, 28.43], [-3.83, 2.5, 29.26], [-3.76, 4.33, 7.36], [-5.64, 3.25, 8.92], [-5.63, -1.08, 10.47], [-3.75, 4.34, 13.57], [-5.63, 3.25, 15.13], [-5.63, -1.08, 16.68], [-3.75, 4.34, 19.76], [-5.63, 3.25, 21.32], [-5.63, -1.08, 22.88], [-3.73, 4.55, 26.19], [-5.62, 3.27, 27.38], [-6.04, -1.23, 29.11], [-7.51, -2.17, 7.36], [-0.0, 6.5, 8.92], [-0.0, 2.17, 10.47], [-7.51, -2.17, 13.57], [0.0, 0.0, 15.13], [-0.0, 2.17, 16.68], [-7.51, -2.17, 19.76], [0.0, 0.0, 21.32], [-0.0, 2.17, 22.88], [-7.51, -2.18, 25.82], [-0.01, 0.04, 27.36], [-9.38, -1.12, 29.03], [-0.0, 4.33, 7.36], [-1.88, 3.25, 8.92], [-1.88, 5.42, 10.47], [-0.0, 4.34, 13.57], [-1.88, 3.25, 15.13], [-1.88, 5.42, 16.68], [-0.0, 4.34, 19.76], [-1.88, 3.25, 21.32], [-1.88, 5.42, 22.88], [-0.06, 4.32, 25.88], [-1.91, 3.24, 27.49], [-1.48, 5.27, 29.12], [-4.74, 1.29, 48.64], [-8.83, 1.87, 47.91], [-0.08, 3.07, 47.56], [-7.15, -0.25, 47.62], [-6.57, 1.82, 47.41], [-3.52, 0.82, 47.52], [-5.68, 3.88, 47.0], [-2.06, 1.87, 47.56], [-8.63, -1.87, 46.39], [-4.32, 1.43, 46.01], [-6.89, -1.49, 46.42], [-3.46, 3.62, 46.41], [-2.88, -0.76, 47.1], [-0.56, 6.13, 46.35], [-1.16, 3.96, 45.94], [-7.7, 2.32, 45.46], [-6.34, -0.84, 44.9], [-3.59, 4.2, 44.37], [-4.25, -0.06, 44.19], [-1.43, -0.37, 44.11], [-1.27, 3.94, 43.73], [-7.33, 2.18, 43.79], [-0.17, 2.03, 43.47], [-5.75, 1.5, 43.38], [-2.97, 1.57, 43.16], [-8.53, 1.13, 43.07], [-1.36, 0.9, 42.88], [-7.39, -0.8, 42.88], [-7.27, 3.52, 42.65], [-4.49, 3.22, 42.53], [-5.1, -1.05, 42.35], [-2.33, 3.82, 41.77], [-0.88, 0.53, 41.26], [-7.47, -1.04, 40.67], [-8.1, 3.22, 40.5], [-5.34, 3.5, 40.38], [-5.18, -0.82, 40.15], [-1.84, 4.17, 40.14], [-4.05, 1.11, 39.98], [-0.2, 4.76, 39.92], [-6.87, 1.6, 39.46], [-3.01, 5.24, 39.4], [-5.23, 2.18, 39.23], [-1.88, 0.67, 39.22], [-1.73, 2.85, 38.99], [-8.35, -0.12, 38.88], [-8.98, -2.36, 38.7], [-6.18, -0.68, 38.12], [-4.73, 2.54, 37.61], [-1.97, 0.91, 37.02], [-2.58, 3.14, 36.84], [-9.18, -0.42, 36.72], [-9.06, -2.6, 36.5], [-5.71, -1.05, 36.5], [-7.92, 1.97, 36.31], [-4.1, 4.79, 36.21], [-1.35, 4.77, 35.85], [-6.88, -2.11, 35.73], [-9.11, 0.9, 35.57], [-5.74, 2.46, 35.56], [-5.58, 0.29, 35.38], [-2.84, -0.02, 35.25], [-3.42, 2.25, 34.98], [-0.7, 0.49, 34.5], [-8.66, 0.49, 33.96], [-5.8, 2.15, 33.35], [-6.44, -0.14, 33.22], [-3.77, 0.18, 33.13], [-3.55, 2.45, 32.83], [-0.2, 0.84, 32.88], [-2.36, 4.36, 32.27], [-7.96, -1.75, 32.68], [-5.1, 4.49, 32.21], [-1.38, 1.95, 32.25], [-3.65, -1.05, 31.88], [-0.1, 3.81, 31.84], [-9.24, 2.71, 31.89], [-6.94, 2.98, 31.69], [-7.33, 0.83, 31.56], [-3.73, -0.13, 30.42]], "relaxed_positions_A": [[-5.63, 1.08, 7.36], [-7.51, -0.01, 8.92], [-7.51, 2.17, 10.47], [-5.63, 1.08, 13.57], [-7.51, 0.0, 15.13], [-7.51, 2.17, 16.68], [-5.63, 1.08, 19.76], [-7.51, 0.0, 21.32], [-7.51, 2.17, 22.88], [-5.44, 0.99, 26.14], [-7.5, 0.01, 27.33], [-7.52, 2.15, 28.88], [-1.88, 1.08, 7.36], [-3.76, -0.01, 8.92], [-3.76, 2.17, 10.47], [-1.88, 1.08, 13.57], [-3.75, 0.0, 15.13], [-3.75, 2.17, 16.68], [-1.88, 1.08, 19.76], [-3.75, 0.0, 21.32], [-3.75, 2.17, 22.88], [-2.1, 1.01, 26.18], [-3.76, -0.06, 28.44], [-3.81, 2.5, 29.25], [-3.76, 4.33, 7.36], [-5.64, 3.25, 8.92], [-5.63, -1.08, 10.47], [-3.75, 4.34, 13.57], [-5.63, 3.25, 15.13], [-5.63, -1.08, 16.68], [-3.75, 4.34, 19.76], [-5.63, 3.25, 21.32], [-5.63, -1.08, 22.88], [-3.73, 4.56, 26.2], [-5.63, 3.26, 27.38], [-6.05, -1.24, 29.11], [-7.51, -2.17, 7.36], [-0.0, 6.5, 8.92], [-0.0, 2.17, 10.47], [-7.51, -2.17, 13.57], [0.0, 0.0, 15.13], [0.0, 2.17, 16.68], [-7.51, -2.17, 19.76], [0.0, 0.0, 21.32], [0.0, 2.17, 22.88], [-7.51, -2.18, 25.81], [-0.03, 0.03, 27.34], [-9.37, -1.12, 29.01], [-0.0, 4.33, 7.36], [-1.88, 3.25, 8.92], [-1.88, 5.42, 10.47], [0.0, 4.34, 13.57], [-1.88, 3.25, 15.13], [-1.88, 5.42, 16.68], [0.0, 4.34, 19.76], [-1.88, 3.25, 21.32], [-1.88, 5.42, 22.88], [-0.05, 4.31, 25.85], [-1.88, 3.25, 27.48], [-1.46, 5.27, 29.12], [-4.74, 1.29, 48.64], [-8.83, 1.87, 47.92], [-0.08, 3.07, 47.57], [-7.15, -0.25, 47.63], [-6.57, 1.82, 47.42], [-3.52, 0.82, 47.53], [-5.68, 3.88, 47.0], [-2.06, 1.87, 47.57], [-8.63, -1.87, 46.4], [-4.32, 1.43, 46.02], [-6.89, -1.49, 46.43], [-3.46, 3.62, 46.42], [-2.88, -0.76, 47.1], [-0.56, 6.13, 46.36], [-1.17, 3.96, 45.94], [-7.7, 2.32, 45.47], [-6.34, -0.84, 44.91], [-3.59, 4.2, 44.38], [-4.26, -0.06, 44.19], [-1.43, -0.37, 44.12], [-1.28, 3.94, 43.73], [-7.33, 2.18, 43.79], [-0.17, 2.03, 43.47], [-5.75, 1.5, 43.39], [-2.97, 1.57, 43.17], [-8.53, 1.13, 43.07], [-1.36, 0.9, 42.89], [-7.39, -0.8, 42.88], [-7.27, 3.52, 42.66], [-4.49, 3.22, 42.54], [-5.1, -1.05, 42.36], [-2.33, 3.81, 41.77], [-0.89, 0.53, 41.26], [-7.47, -1.04, 40.68], [-8.1, 3.22, 40.5], [-5.34, 3.5, 40.39], [-5.18, -0.82, 40.16], [-1.84, 4.17, 40.15], [-4.05, 1.11, 39.98], [-0.2, 4.76, 39.92], [-6.87, 1.6, 39.46], [-3.01, 5.23, 39.4], [-5.23, 2.18, 39.24], [-1.88, 0.67, 39.23], [-1.73, 2.85, 39.0], [-8.35, -0.12, 38.88], [-8.98, -2.36, 38.71], [-6.18, -0.68, 38.13], [-4.74, 2.54, 37.62], [-1.97, 0.91, 37.03], [-2.58, 3.14, 36.85], [-9.18, -0.42, 36.73], [-9.06, -2.6, 36.5], [-5.71, -1.05, 36.5], [-7.92, 1.97, 36.31], [-4.09, 4.8, 36.23], [-1.36, 4.77, 35.85], [-6.88, -2.11, 35.75], [-9.11, 0.9, 35.58], [-5.75, 2.45, 35.56], [-5.58, 0.28, 35.39], [-2.85, -0.03, 35.25], [-3.43, 2.25, 34.99], [-0.71, 0.49, 34.51], [-8.65, 0.49, 33.97], [-5.8, 2.15, 33.37], [-6.45, -0.14, 33.23], [-3.78, 0.19, 33.13], [-3.55, 2.45, 32.85], [-0.21, 0.84, 32.89], [-2.37, 4.35, 32.28], [-7.97, -1.74, 32.68], [-5.11, 4.49, 32.23], [-1.38, 1.95, 32.25], [-3.66, -1.05, 31.9], [-0.1, 3.81, 31.85], [-9.24, 2.7, 31.91], [-6.95, 2.98, 31.7], [-7.32, 0.83, 31.57], [-3.72, -0.16, 30.41]], "largest_force_eV_per_A": 0.045}, "run_times": ["structure search with the learned potential PET-MAD and D3 (140 atoms): 686 s on 16 vCPUs (AMD EPYC).", "r²SCAN+rVV10 potentials and edges of a bulk crystal in our DFT code, 2 runs (3 to 32 atoms): 3 to 24 s each on 16 vCPUs (AMD EPYC, Intel Xeon).", "HSE06 band edges of a bulk crystal in our DFT code (3 atoms): 6 s on 16 vCPUs (AMD EPYC).", "HSE06 band edges of a bulk crystal in our DFT code (32 atoms): 8 s on 60 vCPUs (AMD EPYC).", "r²SCAN+rVV10 relaxation of a slab in our DFT code, 3 runs (60 to 140 atoms): 50 to 518 s each on 16 vCPUs (AMD EPYC, Intel Xeon).", "r²SCAN+rVV10 single point of a slab in our DFT code, 3 runs (60 to 140 atoms): 66 to 213 s each on 16 vCPUs (Intel Xeon)."]}